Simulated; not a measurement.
{"material": "I4/mcm Hf₂Si(101) on P6₃mc GaN(10-10)", "family": "metals on semiconductors and insulators", "design": {"substrate": "GaN", "film": "Hf2Si", "fit": 1}, "method": "One abrupt interface between two stoichiometric slabs in vacuum, at 0 K, with the film strained to the substrate. Indices are on the axes of each space group's standard setting. Each crystal was relaxed beforehand in r²SCAN+rVV10 in VASP. The learned potential PET-MAD ranked its faces and endings, and with D3 chose the arrangement, and but for magnetic metals and some other magnets set the film's thinning and inner displacements and each slab's far face, which DFT holds as they are. r²SCAN+rVV10 in our DFT code (PAW, 480 eV, dipole correction) relaxed up to 6 Å on each side of the interface, and the same atoms of each slab alone, for up to three pairs of endings. The values are those of the pair with the highest work of separation less the cost of its two cuts, which is the potential's less what the bare slabs gain in DFT. Band edges are those of the unstrained bulk crystals in HSE06, plus any spin–orbit shift from r²SCAN in VASP, lined up by the atoms' potentials in each slab's middle, and followed to the interface along any field there.", "check_against_measurements": {"summary": "The barriers were compared with published measurements on 249 pairs, whatever face was measured and with a pair's two barriers related by its measured gap, and were 0.45 eV off for electrons and 0.53 for holes (root mean square), with the largest misses on wide gaps. Their differences between two substrates under one metal beat predicting none, though for electrons only narrowly without the gaps of over 5 eV, but those between two metals on one substrate didn't: they were 0.44 eV off against 0.38, though 70% of those measured at 0.2 eV or more had the right sign. The works were compared with those of 62 pairs, mostly from liquid drops on ceramics or glass and then raised by 28% (the median by which the solid metals' calculated surface energies exceed their liquids' measured surface tensions), and were 0.76 J/m² too high on average, most of all on nitrides, SiC and diamond, and their differences were worse than predicting none (1.04 against 0.54 J/m²). The dipole is unchecked. Where two metals' barriers were calculated to differ by 0.65 eV or more, the measured difference was typically a third of that, so a ranking of metals is the calculation's, and may not hold in real contacts. The 25 electron barriers that were calculated at 0.6 eV or less, with 1.5 eV or more for holes, were 0.5 eV too low on average. About a fifth of the library was added after this comparison: most of its magnets, ordered alloys and semimetals, every crystal of over 24 atoms, and those with Pr, Nd or a noble gas. Eleven electron barriers with those metals, seven of them Cr's, were then 0.77 eV off, or 0.43 without Cr on BN, which was 2.2 eV too low. Three more were stopped unfinished.", "properties": {"electron barrier": {"bar": "missed, with an error in a change of substrate of 0.63 eV, against a bar of 0.40 and 1.31 for predicting no change", "least_change_taken_as_resolved": "0.65 eV"}, "hole barrier": {"bar": "missed, with an error in a change of substrate of 0.80 eV, against a bar of 0.40 and 1.71 for predicting no change", "least_change_taken_as_resolved": "0.8 eV"}}, "failed": {"a barrier's change between two metals on one substrate": "an error of 0.44 eV, against a bar of 0.40 and 0.38 for predicting no change", "work of separation": "an error in a change of 1.04 J/m², against a bar of 0.45 and 0.54 for predicting no change"}}, "known_limit": "Against measurements of liquid metals on crystals with a gap, this method's works of separation did worse than predicting no change. They are those of ideal, clean faces, and can be many times the measured ones, above all on diamond, SiC and nitrides.", "warnings": ["Nothing tests how far the two crystals would react in time, or whether this interface could be grown. Other faces, endings or oxygen contents can give very different values."], "substrate": {"formula": "GaN", "space_group": "P6_3mc", "lattice_lengths_A": [3.182, 3.182, 5.183], "face": "(10-10)", "cells_in_the_ending": 1, "outer_planes_before_relaxing": "GaN, GaN at 0.9 Å, GaN at 2.8 Å", "on_the_relaxed_bare_face": "each element's outermost atom lies at a depth of 0.0 Å for N and 0.2 Å for Ga", "hse06_gap_eV": 3.2, "r2scan_rvv10_gap_without_spin_orbit_coupling_eV": 2.32, "spin_orbit_coupling_included": true, "bare_ionisation_energy_eV": 6.54, "bare_electron_affinity_eV": 3.34}, "film": {"formula": "Hf2Si", "space_group": "I4/mcm", "lattice_lengths_A": [6.538, 6.538, 5.157], "face": "(101)", "cells_in_the_ending": 1, "outer_planes_before_relaxing": "Hf, Si at 0.4 Å, Hf at 0.8 Å, Hf at 2.0 Å", "on_the_relaxed_bare_face": "each element's outermost atom lies at a depth of 0.0 Å for Hf and 0.2 Å for Si", "note": "The lattice lengths are the unstrained crystal's, and the bare levels the strained film's.", "bare_work_function_eV": 3.52}, "fit": "3 cells of Hf₂Si(101) on 5 of GaN(10-10), with [10-1] along [2-423], in 82.5 Å² and 194 atoms; the film is strained by +2.5% and −1.4% in the plane and −0.2% along its normal", "values": {"electron_barrier_eV": 0.7, "hole_barrier_eV": 2.5, "work_of_separation_J_per_m2": 2.94, "shortest_distance_across_A": 2.09, "interface_dipole_eV": -0.52}, "standard_errors": {}, "definitions": {"electron_barrier_eV": "The substrate's conduction edge less the Fermi level.", "hole_barrier_eV": "The Fermi level less the substrate's valence edge.", "work_of_separation_J_per_m2": "The energy to part the interface into two relaxed slabs, with the film still strained.", "shortest_distance_across_A": "The shortest distance between an atom of the substrate and one of the film.", "interface_dipole_eV": "How far joining raises the film's levels against the substrate's, from where a common vacuum level puts them."}, "search": ["the learned potential PET-MAD, with D3's dispersion, relaxed 32 placings, and has a work of separation of 3.13 J/m² for this one", "GaN ends, before relaxing and in one cell of its face, in GaN, GaN at 0.9 Å, GaN at 2.8 Å", "Hf₂Si ends, before relaxing and in one cell of its face, in Hf, Si at 0.4 Å, Hf at 0.8 Å, Hf at 2.0 Å"], "other_endings": [], "bonding": "shortest distance across 2.09 Å (Hf–N, the film's atom first); contacts within 1.17 times their covalent radii and 0.7 Å of both atoms' shortest: Hf–N 9.7 per nm² at 2.09–2.82 Å, Si–Ga 3.6 per nm² at 2.42–2.71 Å, Hf–Ga 10.9 per nm² at 2.72–3.35 Å", "structure": {"cell_A": [[-6.365, 5.183, 0.0], [-3.182, -10.366, 0.0], [0.0, 0.0, 43.2]], "symbols": "Ga N Ga N Ga N Ga N Ga N Ga N Ga N Ga N Ga N Ga N Ga N Ga N Ga N Ga N Ga N Ga N Ga N Ga N Ga N Ga N Ga N Ga N Ga N Ga N Ga N Ga N Ga N Ga N Ga N Ga N Ga N Ga N Ga N Ga N Ga N Ga N Ga N Ga N Ga N Ga N Ga N Ga N Ga N Ga N Ga N Ga N Ga N Ga N Ga N Ga N Ga N Ga N Ga N Ga N Ga N Ga N Ga N Ga N Ga N Ga N Ga N Ga N Ga N Ga N Ga N Ga N Ga N Ga N Ga N Ga N Hf Si Hf Hf Si Hf Hf Si Hf Hf Si Hf Hf Si Hf Hf Si Hf Hf Si Hf Hf Si Hf Hf Si Hf Hf Si Hf Hf Si Hf Hf Si Hf Hf Si Hf Hf Si Hf Hf Si Hf Hf Si Hf Hf Si Hf Hf Si Hf", "substrate_atoms": 140, "positions_from_the_learned_potential_A": [[-3.18, -0.17, 6.97], [-3.18, -1.96, 6.71], [-4.77, -2.58, 7.51], [-4.77, -4.52, 7.58], [-4.77, -0.02, 9.48], [-4.77, -1.96, 9.43], [-6.36, -2.58, 10.34], [-6.37, -4.54, 10.35], [-3.18, -0.0, 12.19], [-3.18, -1.95, 12.19], [-4.77, -2.59, 13.11], [-4.77, -4.54, 13.11], [-4.77, -0.0, 14.94], [-4.77, -1.95, 14.94], [-6.36, -2.59, 15.86], [-6.36, -4.54, 15.86], [-3.18, -0.0, 17.7], [-3.18, -1.95, 17.7], [-4.77, -2.59, 18.62], [-4.77, -4.54, 18.62], [-4.78, -0.0, 20.46], [-4.79, -1.95, 20.45], [-6.36, -2.62, 21.35], [-6.37, -4.57, 21.4], [-3.12, -0.05, 23.23], [-3.2, -2.0, 23.17], [-4.77, -2.66, 24.21], [-4.82, -4.64, 24.23], [-6.37, -5.35, 6.97], [-6.36, -7.14, 6.71], [-4.77, 2.61, 7.51], [-4.77, 0.66, 7.58], [-7.96, -5.2, 9.48], [-4.77, 3.22, 9.43], [-6.36, 2.61, 10.34], [-6.37, 0.65, 10.35], [-6.36, -5.18, 12.19], [-6.36, -7.14, 12.19], [-4.77, 2.59, 13.11], [-4.77, 0.64, 13.11], [-7.96, -5.18, 14.94], [-4.77, 3.23, 14.94], [-6.36, 2.59, 15.86], [-6.36, 0.64, 15.86], [-6.36, -5.18, 17.7], [-6.36, -7.14, 17.7], [-4.77, 2.59, 18.62], [-4.77, 0.64, 18.62], [-7.94, -5.19, 20.43], [-4.78, 3.23, 20.45], [-6.35, 2.6, 21.39], [-6.38, 0.65, 21.41], [-6.39, -5.27, 23.21], [-6.41, -7.22, 23.13], [-4.71, 2.46, 24.22], [-4.77, 0.53, 24.09], [-6.37, 5.01, 6.97], [-6.36, 3.22, 6.71], [-1.59, -2.58, 7.51], [-1.59, -4.52, 7.58], [-1.59, -0.02, 9.48], [-1.59, -1.96, 9.43], [-3.18, -2.58, 10.34], [-3.18, -4.54, 10.35], [-6.36, 5.18, 12.19], [-6.36, 3.23, 12.19], [-1.59, -2.59, 13.11], [-1.59, -4.54, 13.11], [-1.59, -0.0, 14.94], [-1.59, -1.95, 14.94], [-3.18, -2.59, 15.86], [-3.18, -4.54, 15.86], [-6.36, 5.18, 17.7], [-6.36, 3.23, 17.7], [-1.59, -2.59, 18.62], [-1.59, -4.54, 18.62], [-1.59, -0.0, 20.43], [-1.57, -1.95, 20.48], [-3.19, -2.58, 21.32], [-3.19, -4.53, 21.33], [-3.16, -10.29, 23.11], [-6.3, 3.29, 23.3], [-1.61, -2.53, 24.09], [-1.63, -4.48, 24.22], [-3.18, -5.35, 6.97], [-3.18, -7.14, 6.71], [-4.77, -7.76, 7.51], [-1.59, 0.66, 7.58], [-4.77, -5.2, 9.48], [-4.77, -7.14, 9.43], [-6.36, -7.76, 10.34], [-3.18, 0.65, 10.35], [-3.18, -5.18, 12.19], [-3.18, -7.14, 12.19], [-4.77, -7.77, 13.11], [-1.59, 0.64, 13.11], [-4.77, -5.18, 14.94], [-4.77, -7.14, 14.94], [-3.18, 2.59, 15.86], [-3.18, 0.64, 15.86], [-3.18, -5.18, 17.7], [-3.18, -7.14, 17.7], [-4.77, -7.77, 18.62], [-1.59, 0.64, 18.62], [-4.79, -5.19, 20.43], [-4.78, -7.13, 20.46], [-3.19, 2.55, 21.32], [-3.16, 0.6, 21.39], [-3.16, -5.08, 23.13], [-3.2, -7.07, 23.3], [-4.84, -7.8, 24.09], [-1.5, 0.63, 24.23], [-6.37, -0.17, 6.97], [-6.36, -1.96, 6.71], [-7.95, -2.58, 7.51], [-7.96, -4.52, 7.58], [-7.96, -0.02, 9.48], [-7.96, -1.96, 9.43], [-3.18, -7.76, 10.34], [-3.18, -9.72, 10.35], [-6.36, -0.0, 12.19], [-6.36, -1.95, 12.19], [-7.96, -2.59, 13.11], [-7.96, -4.54, 13.11], [-7.96, -0.0, 14.94], [-7.96, -1.95, 14.94], [-3.18, -7.77, 15.86], [-3.18, -9.73, 15.86], [-6.36, -0.0, 17.7], [-6.36, -1.95, 17.7], [-7.96, -2.59, 18.62], [-7.96, -4.54, 18.62], [-7.94, 0.01, 20.43], [-7.96, -1.94, 20.47], [-3.19, -7.73, 21.36], [-3.17, -9.68, 21.34], [-6.43, -0.04, 23.21], [-6.39, -1.99, 23.17], [-7.95, -2.61, 24.13], [-7.92, -4.58, 24.25], [-3.63, -7.62, 36.49], [-6.3, -6.95, 36.35], [-7.5, -4.51, 35.79], [-0.56, 0.05, 34.65], [-5.05, -7.89, 34.22], [-4.52, 3.25, 33.87], [-7.53, -4.49, 32.6], [-3.81, -8.9, 32.22], [-0.86, -1.29, 31.81], [-4.47, 3.23, 30.56], [-8.94, -4.72, 30.2], [-2.03, 1.25, 29.82], [-0.83, -1.29, 28.56], [-7.72, -5.7, 28.1], [-2.69, -8.49, 27.85], [-2.0, 1.06, 26.49], [-6.37, -6.89, 26.18], [-5.92, 4.53, 25.75], [-4.69, -2.44, 36.49], [-7.36, -1.77, 36.35], [-2.2, -4.51, 35.79], [-4.8, -5.13, 34.65], [-6.11, -2.71, 34.22], [-2.39, -7.12, 33.87], [-2.23, -4.49, 32.6], [-4.87, -3.72, 32.22], [-5.1, -6.48, 31.81], [-2.35, -7.14, 30.58], [-3.65, -4.71, 30.2], [-6.28, -3.95, 29.82], [-5.08, -6.48, 28.54], [-2.43, -5.74, 28.18], [-3.75, -3.32, 27.81], [-6.31, -4.17, 26.21], [-7.45, -1.65, 26.35], [-3.72, -5.88, 25.76], [-5.75, 2.74, 36.49], [-2.06, -1.77, 36.35], [-3.26, 0.67, 35.79], [-5.86, 0.05, 34.65], [-7.18, 2.47, 34.22], [-3.46, -1.93, 33.87], [-3.29, 0.69, 32.6], [-5.93, 1.47, 32.22], [-6.16, -1.29, 31.81], [-3.42, -1.96, 30.6], [-4.7, 0.48, 30.2], [-7.35, 1.24, 29.81], [-6.14, -1.31, 28.63], [-3.47, -0.53, 28.25], [-4.78, 1.89, 27.77], [-7.48, 1.09, 26.42], [-2.26, -1.63, 26.29], [-4.84, -0.51, 25.9]], "relaxed_positions_A": [[-3.18, -0.17, 6.97], [-3.18, -1.96, 6.71], [-4.77, -2.58, 7.51], [-4.77, -4.52, 7.58], [-4.77, -0.02, 9.48], [-4.77, -1.96, 9.43], [-6.36, -2.58, 10.34], [-6.37, -4.54, 10.35], [-3.18, -0.0, 12.19], [-3.18, -1.95, 12.19], [-4.77, -2.59, 13.11], [-4.77, -4.54, 13.11], [-4.77, -0.0, 14.94], [-4.77, -1.95, 14.94], [-6.36, -2.59, 15.86], [-6.36, -4.54, 15.86], [-3.18, -0.0, 17.7], [-3.18, -1.95, 17.7], [-4.77, -2.59, 18.62], [-4.77, -4.54, 18.62], [-4.77, -0.0, 20.47], [-4.78, -1.95, 20.43], [-6.36, -2.61, 21.36], [-6.37, -4.57, 21.4], [-3.13, -0.04, 23.24], [-3.22, -1.99, 23.16], [-4.79, -2.67, 24.24], [-4.8, -4.65, 24.22], [-6.37, -5.35, 6.97], [-6.36, -7.14, 6.71], [-4.77, 2.61, 7.51], [-4.77, 0.66, 7.58], [-7.96, -5.2, 9.48], [-4.77, 3.22, 9.43], [-6.36, 2.61, 10.34], [-6.37, 0.65, 10.35], [-6.36, -5.18, 12.19], [-6.36, -7.14, 12.19], [-4.77, 2.59, 13.11], [-4.77, 0.64, 13.11], [-7.96, -5.18, 14.94], [-4.77, 3.23, 14.94], [-6.36, 2.59, 15.86], [-6.36, 0.64, 15.86], [-6.36, -5.18, 17.7], [-6.36, -7.14, 17.7], [-4.77, 2.59, 18.62], [-4.77, 0.64, 18.62], [-7.94, -5.19, 20.45], [-4.78, 3.23, 20.45], [-6.35, 2.6, 21.41], [-6.37, 0.65, 21.39], [-6.39, -5.26, 23.24], [-6.41, -7.2, 23.17], [-4.73, 2.49, 24.29], [-4.77, 0.56, 24.11], [-6.37, 5.01, 6.97], [-6.36, 3.22, 6.71], [-1.59, -2.58, 7.51], [-1.59, -4.52, 7.58], [-1.59, -0.02, 9.48], [-1.59, -1.96, 9.43], [-3.18, -2.58, 10.34], [-3.18, -4.54, 10.35], [-6.36, 5.18, 12.19], [-6.36, 3.23, 12.19], [-1.59, -2.59, 13.11], [-1.59, -4.54, 13.11], [-1.59, -0.0, 14.94], [-1.59, -1.95, 14.94], [-3.18, -2.59, 15.86], [-3.18, -4.54, 15.86], [-6.36, 5.18, 17.7], [-6.36, 3.23, 17.7], [-1.59, -2.59, 18.62], [-1.59, -4.54, 18.62], [-1.59, -0.0, 20.44], [-1.57, -1.95, 20.46], [-3.19, -2.58, 21.34], [-3.19, -4.53, 21.35], [-3.18, -10.28, 23.12], [-6.32, 3.3, 23.26], [-1.61, -2.51, 24.1], [-1.59, -4.46, 24.18], [-3.18, -5.35, 6.97], [-3.18, -7.14, 6.71], [-4.77, -7.76, 7.51], [-1.59, 0.66, 7.58], [-4.77, -5.2, 9.48], [-4.77, -7.14, 9.43], [-6.36, -7.76, 10.34], [-3.18, 0.65, 10.35], [-3.18, -5.18, 12.19], [-3.18, -7.14, 12.19], [-4.77, -7.77, 13.11], [-1.59, 0.64, 13.11], [-4.77, -5.18, 14.94], [-4.77, -7.14, 14.94], [-3.18, 2.59, 15.86], [-3.18, 0.64, 15.86], [-3.18, -5.18, 17.7], [-3.18, -7.14, 17.7], [-4.77, -7.77, 18.62], [-1.59, 0.64, 18.62], [-4.79, -5.19, 20.45], [-4.78, -7.14, 20.45], [-3.2, 2.56, 21.36], [-3.17, 0.61, 21.39], [-3.14, -5.11, 23.17], [-3.16, -7.08, 23.22], [-4.79, -7.76, 24.12], [-1.52, 0.65, 24.22], [-6.37, -0.17, 6.97], [-6.36, -1.96, 6.71], [-7.95, -2.58, 7.51], [-7.96, -4.52, 7.58], [-7.96, -0.02, 9.48], [-7.96, -1.96, 9.43], [-3.18, -7.76, 10.34], [-3.18, -9.72, 10.35], [-6.36, -0.0, 12.19], [-6.36, -1.95, 12.19], [-7.96, -2.59, 13.11], [-7.96, -4.54, 13.11], [-7.96, -0.0, 14.94], [-7.96, -1.95, 14.94], [-3.18, -7.77, 15.86], [-3.18, -9.73, 15.86], [-6.36, -0.0, 17.7], [-6.36, -1.95, 17.7], [-7.96, -2.59, 18.62], [-7.96, -4.54, 18.62], [-7.94, 0.01, 20.45], [-7.95, -1.94, 20.44], [-3.18, -7.73, 21.36], [-3.18, -9.69, 21.33], [-6.41, -0.04, 23.22], [-6.38, -1.98, 23.15], [-7.94, -2.6, 24.16], [-7.96, -4.57, 24.21], [-3.64, -7.65, 36.55], [-6.31, -6.98, 36.4], [-7.51, -4.54, 35.84], [-0.57, 0.02, 34.71], [-5.07, -7.92, 34.28], [-4.53, 3.22, 33.92], [-7.54, -4.52, 32.65], [-3.82, -8.93, 32.27], [-0.87, -1.33, 31.87], [-4.48, 3.19, 30.61], [-8.95, -4.75, 30.26], [-2.04, 1.21, 29.87], [-0.83, -1.32, 28.6], [-7.72, -5.76, 28.16], [-2.71, -8.53, 27.9], [-2.02, 1.07, 26.45], [-6.42, -6.83, 26.3], [-5.87, 4.63, 25.79], [-4.7, -2.47, 36.55], [-7.37, -1.8, 36.4], [-2.21, -4.54, 35.84], [-4.81, -5.16, 34.71], [-6.13, -2.74, 34.28], [-2.41, -7.15, 33.92], [-2.24, -4.52, 32.65], [-4.88, -3.75, 32.27], [-5.11, -6.51, 31.87], [-2.36, -7.18, 30.62], [-3.63, -4.74, 30.25], [-6.29, -3.99, 29.86], [-5.07, -6.51, 28.64], [-2.43, -5.76, 28.24], [-3.76, -3.35, 27.87], [-6.31, -4.11, 26.39], [-7.54, -1.66, 26.35], [-3.84, -5.82, 25.87], [-5.76, 2.71, 36.55], [-2.07, -1.8, 36.4], [-3.27, 0.64, 35.84], [-5.87, 0.02, 34.71], [-7.19, 2.44, 34.28], [-3.47, -1.96, 33.92], [-3.3, 0.66, 32.65], [-5.94, 1.44, 32.27], [-6.18, -1.33, 31.87], [-3.42, -1.99, 30.62], [-4.7, 0.44, 30.23], [-7.35, 1.21, 29.86], [-6.14, -1.35, 28.64], [-3.49, -0.55, 28.27], [-4.82, 1.85, 27.81], [-7.51, 1.05, 26.39], [-2.27, -1.64, 26.32], [-4.86, -0.52, 25.9]], "largest_force_eV_per_A": 0.02}, "run_times": ["structure search with the learned potential PET-MAD and D3 (194 atoms): 554 s on 16 vCPUs (AMD EPYC).", "r²SCAN+rVV10 potentials and edges of a bulk crystal in our DFT code (4 atoms): 6 s on 16 vCPUs (Intel Xeon).", "HSE06 band edges of a bulk crystal in our DFT code (4 atoms): 9 s on 16 vCPUs (Intel Xeon).", "r²SCAN+rVV10 relaxation of a slab in our DFT code, 3 runs (54 to 194 atoms): 96 to 677 s each on 16 vCPUs (Intel Xeon).", "r²SCAN+rVV10 single point of a slab in our DFT code (194 atoms): 622 s on 60 vCPUs (Intel Xeon).", "r²SCAN+rVV10 single point of a slab in our DFT code, 2 runs (54 to 140 atoms): 138 to 254 s each on 16 vCPUs (Intel Xeon)."]}